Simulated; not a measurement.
{"material": "F-43m GaP(110) on P6₃/mmc CuAlO₂(10-10)", "family": "junctions of semiconductors and insulators", "design": {"substrate": "CuAlO2 P6_3/mmc", "film": "GaP", "fit": 1}, "method": "One abrupt interface between two stoichiometric slabs in vacuum, at 0 K, with the film strained to the substrate. Indices are on the axes of each space group's standard setting. Each crystal was relaxed beforehand in r²SCAN+rVV10 in VASP. The learned potential PET-MAD ranked its faces and endings, and with D3 chose the arrangement, and but for magnetic metals and some other magnets set the film's thinning and inner displacements and each slab's far face, which DFT holds as they are. r²SCAN+rVV10 in our DFT code (PAW, 480 eV, dipole correction) relaxed up to 6 Å on each side of the interface, and the same atoms of each slab alone, for up to three pairs of endings. The values are those of the pair with the highest work of separation less the cost of its two cuts, which is the potential's less what the bare slabs gain in DFT. Band edges are those of the unstrained bulk crystals in HSE06, plus any spin–orbit shift from r²SCAN in VASP, lined up by the atoms' potentials in each slab's middle, and followed to the interface along any field there.", "check_against_measurements": {"summary": "The valence offsets were compared with published measurements on 103 pairs, whatever face was measured, and the conduction offsets on 40, many of them derived from measured gaps. They were 0.91 and 0.93 eV off (root mean square). Half of the valence offsets were within 0.38 eV, but 19 missed by over 1 eV, and the worst by 3.9 eV. Sorted afterwards, those with a face that is said to be made neutral by a partly filled plane, or with a warning of a field, did no better than predicting no change, and those with a gap of over 6 eV were about 1.2 eV off. The work and the dipole are unchecked. About a fifth of the library was added after this comparison: most of its magnets, ordered alloys and semimetals, every crystal of over 24 atoms, and those with Pr, Nd or a noble gas.", "properties": {"valence offset": {"bar": "missed, with a mean error in a change of 0.92 eV, against a bar of 0.35 and 1.76 for predicting no change", "least_change_taken_as_resolved": "0.95 eV"}, "conduction offset": {"bar": "missed, with a mean error in a change of 0.70 eV, against a bar of 0.35 and 1.42 for predicting no change", "least_change_taken_as_resolved": "0.95 eV"}}}, "known_limit": "Our DFT code often warns that a k-mesh, which is shifted off Γ, lacks the crystal's symmetry. For 107 bulk crystals with that warning, the HSE06 gaps were within 0.1 eV of VASP's. Its effect on the slabs is untested.", "warnings": ["Nothing tests how far the two crystals would react in time, or whether this interface could be grown. Other faces, endings or oxygen contents can give very different values."], "substrate": {"formula": "CuAlO2", "space_group": "P6_3/mmc", "lattice_lengths_A": [2.834, 2.834, 11.297], "face": "(10-10)", "cells_in_the_ending": 1, "outer_planes_before_relaxing": "CuO₂, Al₂ at 0.8 Å, CuO₂ at 1.6 Å, CuO₂ at 2.5 Å", "on_the_relaxed_bare_face": "each element's outermost atom lies at a depth of 0.0 Å for Cu, 0.0 Å for O and 0.8 Å for Al", "hse06_gap_eV": 3.5, "r2scan_rvv10_gap_without_spin_orbit_coupling_eV": 2.26, "spin_orbit_coupling_included": true, "bare_ionisation_energy_eV": 6.17, "bare_electron_affinity_eV": 2.67}, "film": {"formula": "GaP", "space_group": "F-43m", "lattice_lengths_A": [5.434, 5.434, 5.434], "face": "(110)", "cells_in_the_ending": 1, "outer_planes_before_relaxing": "GaP, GaP at 1.9 Å", "on_the_relaxed_bare_face": "each element's outermost atom lies at a depth of 0.0 Å for P and 0.6 Å for Ga", "note": "The lattice lengths are the unstrained crystal's, and the bare levels the strained film's.", "hse06_gap_eV": 2.21, "r2scan_rvv10_gap_without_spin_orbit_coupling_eV": 1.79, "spin_orbit_coupling_included": true, "bare_ionisation_energy_eV": 5.79, "bare_electron_affinity_eV": 3.57}, "fit": "3 cells of GaP(110) on 2 of CuAlO₂(10-10), with [001] along [1-210], in 64.0 Å² and 188 atoms; the film is strained by +4.3% and −2.0% in the plane and −1.0% along its normal", "values": {"valence_offset_eV": 0.82, "conduction_offset_eV": -0.47, "work_of_separation_J_per_m2": 0.75, "shortest_distance_across_A": 2.03, "interface_dipole_eV": 0.44, "alignment": "straddling (type I), with the lower conduction edge in GaP and the higher valence edge in GaP"}, "standard_errors": {}, "definitions": {"valence_offset_eV": "The film's valence edge less the substrate's.", "conduction_offset_eV": "The film's conduction edge less the substrate's.", "work_of_separation_J_per_m2": "The energy to part the interface into two relaxed slabs, with the film still strained.", "shortest_distance_across_A": "The shortest distance between an atom of the substrate and one of the film.", "interface_dipole_eV": "How far joining raises the film's levels against the substrate's, from where a common vacuum level puts them."}, "search": ["the learned potential PET-MAD, with D3's dispersion, relaxed 32 placings, and has a work of separation of 0.76 J/m² for this one", "CuAlO₂ ends, before relaxing and in one cell of its face, in CuO₂, Al₂ at 0.8 Å, CuO₂ at 1.6 Å, CuO₂ at 2.5 Å", "GaP ends, before relaxing and in one cell of its face, in GaP, GaP at 1.9 Å"], "other_endings": [], "bonding": "shortest distance across 2.03 Å (Ga–O, the film's atom first); contacts within 1.17 times their covalent radii and 0.7 Å of both atoms' shortest: Ga–O 3.1 per nm² at 2.03 Å, P–Cu 3.1 per nm² at 2.38–2.67 Å", "structure": {"cell_A": [[5.667, 0.0, 0.0], [0.0, 11.297, 0.0], [0.0, 0.0, 51.2]], "symbols": "Cu O O Al Al Cu O O Cu O O Al Al Cu O O Cu O O Al Al Cu O O Cu O O Al Al Cu O O Cu O O Al Al Cu O O Cu O O Al Al Cu O O Cu O O Al Al Cu O O Cu O O Al Al Cu O O Cu O O Al Al Cu O O Cu O O Al Al Cu O O Cu O O Al Al Cu O O Cu O O Al Al Cu O O Cu O O Al Al Cu O O Cu O O Al Al Cu O O Cu O O Al Al Cu O O Cu O O Al Al Cu O O Ga P Ga P Ga P Ga P Ga P Ga P Ga P Ga P Ga P Ga P Ga P Ga P Ga P Ga P Ga P Ga P Ga P Ga P Ga P Ga P Ga P Ga P Ga P Ga P Ga P Ga P Ga P Ga P Ga P Ga P", "substrate_atoms": 128, "positions_from_the_learned_potential_A": [[0.0, 2.82, 6.65], [5.67, 0.96, 6.68], [5.66, 4.68, 6.68], [1.42, 0.2, 7.49], [1.42, 5.44, 7.49], [2.83, 8.47, 8.3], [2.83, 10.34, 8.21], [2.83, 6.6, 8.2], [1.42, 2.82, 9.18], [1.42, 0.97, 9.18], [1.42, 4.68, 9.18], [5.67, 11.27, 9.94], [5.67, 5.67, 9.94], [1.42, 8.47, 10.74], [1.42, 10.32, 10.75], [1.42, 6.62, 10.75], [0.0, 2.82, 11.58], [0.0, 0.96, 11.59], [5.67, 4.69, 11.58], [1.42, 0.0, 12.4], [1.42, 5.65, 12.4], [2.83, 8.47, 13.22], [2.83, 10.33, 13.22], [2.83, 6.61, 13.22], [1.42, 2.82, 14.04], [1.42, 0.96, 14.04], [1.42, 4.69, 14.04], [0.0, 0.0, 14.86], [0.0, 5.65, 14.86], [1.42, 8.47, 15.67], [1.42, 10.33, 15.67], [1.42, 6.61, 15.67], [0.0, 2.82, 16.49], [0.0, 0.96, 16.49], [0.0, 4.69, 16.49], [1.42, 0.0, 17.31], [1.42, 5.65, 17.31], [2.83, 8.47, 18.13], [2.83, 10.33, 18.13], [2.83, 6.61, 18.13], [1.42, 2.82, 18.95], [1.42, 0.96, 18.95], [1.42, 4.69, 18.95], [0.0, 0.0, 19.76], [0.0, 5.65, 19.76], [1.42, 8.47, 20.58], [1.41, 10.34, 20.59], [1.41, 6.61, 20.59], [0.0, 2.82, 21.42], [0.0, 0.97, 21.42], [0.0, 4.68, 21.42], [1.41, 0.01, 22.22], [1.41, 5.64, 22.22], [2.84, 8.47, 23.0], [2.83, 10.33, 22.98], [2.83, 6.62, 22.98], [1.44, 2.83, 23.89], [1.43, 0.96, 23.96], [1.43, 4.69, 23.96], [5.63, 11.26, 24.75], [5.63, 5.69, 24.75], [1.47, 8.48, 25.32], [1.49, 10.37, 25.53], [1.49, 6.58, 25.53], [2.83, 2.82, 6.65], [2.83, 0.96, 6.68], [2.83, 4.68, 6.68], [4.25, 0.2, 7.49], [4.25, 5.44, 7.49], [5.66, 8.47, 8.3], [5.67, 10.34, 8.21], [5.66, 6.6, 8.2], [4.25, 2.82, 9.18], [4.25, 0.97, 9.18], [4.25, 4.68, 9.18], [2.83, 11.27, 9.94], [2.83, 5.67, 9.94], [4.25, 8.47, 10.74], [4.25, 10.32, 10.75], [4.25, 6.62, 10.75], [2.83, 2.82, 11.58], [2.83, 0.96, 11.59], [2.83, 4.69, 11.58], [4.25, 0.0, 12.4], [4.25, 5.65, 12.4], [5.67, 8.47, 13.22], [5.67, 10.33, 13.22], [5.67, 6.61, 13.22], [4.25, 2.82, 14.04], [4.25, 0.96, 14.04], [4.25, 4.69, 14.04], [2.83, 0.0, 14.86], [2.83, 5.65, 14.86], [4.25, 8.47, 15.67], [4.25, 10.33, 15.67], [4.25, 6.61, 15.67], [2.83, 2.82, 16.49], [2.83, 0.96, 16.49], [2.83, 4.69, 16.49], [4.25, 0.0, 17.31], [4.25, 5.65, 17.31], [5.67, 8.47, 18.13], [5.67, 10.33, 18.13], [5.67, 6.61, 18.13], [4.25, 2.82, 18.95], [4.25, 0.96, 18.95], [4.25, 4.69, 18.95], [2.83, 0.0, 19.76], [2.83, 5.65, 19.76], [4.26, 8.47, 20.58], [4.26, 10.34, 20.59], [4.26, 6.61, 20.59], [2.83, 2.82, 21.41], [2.83, 0.97, 21.42], [2.83, 4.68, 21.42], [4.26, 0.01, 22.22], [4.26, 5.64, 22.22], [0.01, 8.47, 23.05], [0.01, 10.34, 23.05], [0.01, 6.6, 23.05], [4.22, 2.83, 23.82], [4.23, 0.98, 23.91], [4.23, 4.68, 23.91], [2.86, 11.16, 24.61], [2.86, 5.79, 24.61], [4.27, 8.48, 25.56], [4.21, 10.33, 25.41], [4.21, 6.61, 25.41], [3.85, 4.71, 43.95], [2.68, 2.83, 44.55], [1.4, 2.83, 42.55], [5.65, 4.71, 42.47], [4.22, 4.71, 40.56], [2.79, 2.83, 40.59], [1.4, 2.83, 38.68], [5.65, 4.72, 38.68], [4.24, 4.72, 36.78], [2.81, 2.83, 36.78], [1.4, 2.83, 34.88], [5.65, 4.72, 34.88], [4.24, 4.72, 32.98], [2.81, 2.83, 32.98], [1.39, 2.83, 31.12], [5.64, 4.71, 31.06], [4.25, 4.72, 29.13], [2.87, 2.83, 29.24], [1.16, 2.83, 27.74], [5.6, 4.64, 27.18], [3.85, 8.47, 43.95], [2.68, 6.59, 44.55], [1.4, 6.59, 42.55], [5.65, 8.48, 42.47], [4.22, 8.48, 40.56], [2.79, 6.6, 40.59], [1.4, 6.6, 38.68], [5.65, 8.48, 38.68], [4.24, 8.48, 36.78], [2.81, 6.6, 36.78], [1.4, 6.6, 34.88], [5.65, 8.48, 34.88], [4.24, 8.48, 32.98], [2.81, 6.6, 32.98], [1.4, 6.58, 31.08], [5.65, 8.48, 31.11], [4.17, 8.48, 29.27], [2.82, 6.57, 29.18], [1.18, 6.55, 27.52], [5.59, 8.48, 27.47], [3.85, 0.94, 43.95], [2.68, 10.36, 44.55], [1.4, 10.36, 42.55], [5.65, 0.95, 42.47], [4.22, 0.95, 40.56], [2.79, 10.36, 40.59], [1.4, 10.36, 38.68], [5.65, 0.95, 38.68], [4.24, 0.95, 36.78], [2.81, 10.36, 36.78], [1.4, 10.36, 34.88], [5.65, 0.95, 34.88], [4.24, 0.95, 32.98], [2.81, 10.36, 32.98], [1.4, 10.38, 31.08], [5.64, 0.95, 31.06], [4.25, 0.94, 29.13], [2.82, 10.38, 29.18], [1.18, 10.4, 27.52], [5.59, 1.02, 27.18]], "relaxed_positions_A": [[0.0, 2.82, 6.65], [5.67, 0.96, 6.68], [5.66, 4.68, 6.68], [1.42, 0.2, 7.49], [1.42, 5.44, 7.49], [2.83, 8.47, 8.3], [2.83, 10.34, 8.21], [2.83, 6.6, 8.2], [1.42, 2.82, 9.18], [1.42, 0.97, 9.18], [1.42, 4.68, 9.18], [5.67, 11.27, 9.94], [5.67, 5.67, 9.94], [1.42, 8.47, 10.74], [1.42, 10.32, 10.75], [1.42, 6.62, 10.75], [0.0, 2.82, 11.58], [0.0, 0.96, 11.59], [5.67, 4.69, 11.58], [1.42, 0.0, 12.4], [1.42, 5.65, 12.4], [2.83, 8.47, 13.22], [2.83, 10.33, 13.22], [2.83, 6.61, 13.22], [1.42, 2.82, 14.04], [1.42, 0.96, 14.04], [1.42, 4.69, 14.04], [0.0, 0.0, 14.86], [0.0, 5.65, 14.86], [1.42, 8.47, 15.67], [1.42, 10.33, 15.67], [1.42, 6.61, 15.67], [0.0, 2.82, 16.49], [0.0, 0.96, 16.49], [0.0, 4.69, 16.49], [1.42, 0.0, 17.31], [1.42, 5.65, 17.31], [2.83, 8.47, 18.13], [2.83, 10.33, 18.13], [2.83, 6.61, 18.13], [1.42, 2.82, 18.95], [1.42, 0.96, 18.95], [1.42, 4.69, 18.95], [0.0, 0.0, 19.76], [0.0, 5.65, 19.76], [1.41, 8.47, 20.59], [1.41, 10.34, 20.58], [1.41, 6.61, 20.58], [0.0, 2.82, 21.41], [0.0, 0.97, 21.41], [0.0, 4.68, 21.41], [1.41, 0.01, 22.22], [1.41, 5.64, 22.22], [2.85, 8.47, 23.03], [2.82, 10.33, 22.97], [2.82, 6.61, 22.97], [1.43, 2.83, 23.86], [1.43, 0.96, 23.95], [1.43, 4.69, 23.95], [5.63, 11.25, 24.73], [5.63, 5.7, 24.73], [1.51, 8.48, 25.3], [1.48, 10.38, 25.53], [1.48, 6.57, 25.53], [2.83, 2.82, 6.65], [2.83, 0.96, 6.68], [2.83, 4.68, 6.68], [4.25, 0.2, 7.49], [4.25, 5.44, 7.49], [5.66, 8.47, 8.3], [5.67, 10.34, 8.21], [5.66, 6.6, 8.2], [4.25, 2.82, 9.18], [4.25, 0.97, 9.18], [4.25, 4.68, 9.18], [2.83, 11.27, 9.94], [2.83, 5.67, 9.94], [4.25, 8.47, 10.74], [4.25, 10.32, 10.75], [4.25, 6.62, 10.75], [2.83, 2.82, 11.58], [2.83, 0.96, 11.59], [2.83, 4.69, 11.58], [4.25, 0.0, 12.4], [4.25, 5.65, 12.4], [5.67, 8.47, 13.22], [5.67, 10.33, 13.22], [5.67, 6.61, 13.22], [4.25, 2.82, 14.04], [4.25, 0.96, 14.04], [4.25, 4.69, 14.04], [2.83, 0.0, 14.86], [2.83, 5.65, 14.86], [4.25, 8.47, 15.67], [4.25, 10.33, 15.67], [4.25, 6.61, 15.67], [2.83, 2.82, 16.49], [2.83, 0.96, 16.49], [2.83, 4.69, 16.49], [4.25, 0.0, 17.31], [4.25, 5.65, 17.31], [5.67, 8.47, 18.13], [5.67, 10.33, 18.13], [5.67, 6.61, 18.13], [4.25, 2.82, 18.95], [4.25, 0.96, 18.95], [4.25, 4.69, 18.95], [2.83, 0.0, 19.76], [2.83, 5.65, 19.76], [4.25, 8.47, 20.59], [4.25, 10.34, 20.59], [4.25, 6.61, 20.58], [2.83, 2.82, 21.4], [2.83, 0.97, 21.4], [2.83, 4.68, 21.41], [4.26, 0.02, 22.22], [4.26, 5.63, 22.22], [-0.0, 8.47, 23.05], [0.01, 10.35, 23.04], [0.01, 6.6, 23.04], [4.23, 2.83, 23.8], [4.23, 0.98, 23.89], [4.23, 4.67, 23.89], [2.86, 11.16, 24.6], [2.86, 5.79, 24.6], [4.24, 8.47, 25.5], [4.21, 10.36, 25.41], [4.21, 6.59, 25.41], [3.87, 4.7, 43.99], [2.7, 2.82, 44.6], [1.42, 2.82, 42.59], [5.67, 4.71, 42.51], [4.24, 4.71, 40.6], [2.81, 2.83, 40.64], [1.42, 2.83, 38.72], [5.67, 4.71, 38.72], [4.25, 4.71, 36.82], [2.83, 2.83, 36.82], [1.42, 2.83, 34.92], [5.67, 4.71, 34.92], [4.25, 4.71, 33.02], [2.83, 2.83, 33.02], [1.4, 2.83, 31.15], [5.66, 4.71, 31.1], [4.26, 4.73, 29.17], [2.89, 2.83, 29.28], [1.17, 2.83, 27.78], [5.6, 4.63, 27.21], [3.87, 8.47, 43.99], [2.7, 6.59, 44.6], [1.42, 6.59, 42.59], [5.67, 8.47, 42.51], [4.24, 8.48, 40.6], [2.81, 6.59, 40.64], [1.42, 6.59, 38.72], [5.67, 8.48, 38.72], [4.25, 8.48, 36.82], [2.83, 6.59, 36.82], [1.42, 6.59, 34.92], [5.67, 8.48, 34.92], [4.25, 8.48, 33.02], [2.83, 6.59, 33.02], [1.42, 6.59, 31.11], [5.66, 8.48, 31.15], [4.22, 8.48, 29.27], [2.84, 6.58, 29.19], [1.18, 6.56, 27.54], [5.6, 8.48, 27.45], [3.87, 0.94, 43.99], [2.7, 10.35, 44.6], [1.42, 10.36, 42.59], [5.67, 0.94, 42.51], [4.24, 0.95, 40.6], [2.81, 10.36, 40.64], [1.42, 10.36, 38.72], [5.67, 0.95, 38.72], [4.25, 0.95, 36.82], [2.83, 10.36, 36.82], [1.42, 10.36, 34.92], [5.67, 0.95, 34.92], [4.25, 0.95, 33.02], [2.83, 10.36, 33.02], [1.42, 10.37, 31.11], [5.66, 0.94, 31.1], [4.26, 0.93, 29.17], [2.84, 10.38, 29.19], [1.18, 10.39, 27.54], [5.6, 1.02, 27.21]], "largest_force_eV_per_A": 0.033}, "run_times": ["structure search with the learned potential PET-MAD and D3 (188 atoms): 363 s on 16 vCPUs (Intel Xeon).", "r²SCAN+rVV10 potentials and edges of a bulk crystal in our DFT code, 2 runs (2 to 8 atoms): 3 to 6 s each on 16 vCPUs (AMD EPYC, Intel Xeon).", "HSE06 band edges of a bulk crystal in our DFT code, 2 runs (2 to 8 atoms): 8 to 10 s each on 16 vCPUs (Intel Xeon).", "r²SCAN+rVV10 relaxation of a slab in our DFT code, 3 runs (60 to 188 atoms): 27 to 573 s each on 16 vCPUs (AMD EPYC).", "r²SCAN+rVV10 single point of a slab in our DFT code, 3 runs (60 to 188 atoms): 25 to 185 s each on 16 vCPUs (AMD EPYC)."]}